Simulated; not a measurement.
{"property": "energy of slip along a plane", "host": "BN", "host_structure": "zinc-blende", "slip": "slip by 1/6[1 1 -2] on (1 1 1), in the glide set", "condition": "−2% of biaxial strain", "series": ["The slip by 1/6[1 1 -2] on (1 1 1), in the glide set in zinc-blende BN, by biaxial strain"], "definition": "It's the generalised stacking-fault energy: the excess over the perfect crystal, for each unit of area, as the crystal above a plane slips on that below. Its highest value is the unstable fault energy, and isn't a dislocation's Peierls barrier. On the straight path the atoms and the cell relax only along the normal. No atom relaxes along the vector, and the plane keeps its smallest cell, so a lower route may exist. The strain lies in the fault's plane, and the crystal is free along the normal.", "method": "r²SCAN, with plane waves and PAW, in a leaning periodic cell of 22 atoms with no vacuum, and one slip plane in its 23 Å. The learned potential PET-MAD mapped 77 shifts, up to 0.5 Å to either side of the straight path, in the unstrained neutral crystal. It found no route over 4% lower, and r²SCAN's top fell by under 2% when it was shaken and freed sideways. The plane waves faded out smoothly about a cutoff of 510 eV, with Gaussian smearing of 0.05 eV, and energies are taken to zero width. It was relaxed on 11×11×1 k-points, and its energy is on 18×18×1. The DFT code's search for lower electronic states ran on each final structure, and included magnetic ones. HSE06, PBEsol and LDA repeated the highest points and the end as single points on r²SCAN's structures, at 480, 480 and 480 eV. The structures were scaled by 0.999 for PBEsol and 0.992 for LDA, which brings the pure host to that functional's own volume. HSE06 took the coarser mesh, and its energies add r²SCAN's change from that to the finer one. There is no spin–orbit coupling, and no vibration or temperature. Neighbours are listed out to 1.91 Å, or to 1.22 times the nearest one's distance if that is more.", "known_errors": "The energy of slip hasn't been checked against measurements. Cells half as long again moved six curves' tops by 0.3% on average. A search on a wider grid, with about four times the points, found no lower unbroken path for any of 20 curves drawn at random. The effect of strain or of carriers hasn't been checked against measurements.", "geometry_r2SCAN": {"vector_in_the_printed_cells_ang": [1.251, 0.722, 0.0], "its_length_ang": 1.444, "gap_between_the_atomic_planes_ang": 0.524}, "straight_path": {"highest_energy_mJ_per_m2": {"r2SCAN": 4140, "HSE06": 4274, "PBEsol": 4139, "LDA": 4338}, "agreement": "The methods agree on the sign. They span 199, or 5% of their mean size.", "its_share_of_the_vector": 0.5, "steepest_slope_r2SCAN_GPa": 92.98, "curve_r2SCAN": {"share_of_the_vector": [0.1, 0.2, 0.3, 0.4, 0.5, 0.6, 0.7, 0.8, 0.9, 1.0], "energy_mJ_per_m2": [616, 1890, 3089, 3868, 4140, 3892, 3143, 1983, 750, 152], "restoring_stress_GPa": [75.44, 92.07, 70.33, 36.79, 0.8, -35.02, -67.92, -89.04, -73.17, 0.0], "expansion_along_the_normal_ang": [0.01, 0.02, 0.04, 0.06, 0.06, 0.06, 0.06, 0.05, 0.04, 0.03], "gap_on_the_mesh_eV": [4.43, 3.41, 2.79, 2.58, 2.49, 2.73, 3.03, 3.56, 4.47, 5.12], "shortest_distance_across_the_plane_ang": ["N–B 1.48", "N–B 1.45", "N–B 1.43", "N–B 1.41", "N–B 1.41", "N–B 1.42", "N–B 1.43", "N–B 1.45", "N–B 1.48", "N–B 1.54"]}, "at_the_highest_point_r2SCAN": {"on_the_coarser_mesh_mJ_per_m2": 4141, "nearest_inequivalent_atoms": [{"element": "N", "height_ang": -2.4, "neighbours_ang": "3 B at 1.539, 1 B at 1.558", "bader_charge_e": -2.27}, {"element": "B", "height_ang": -1.87, "neighbours_ang": "4 N at 1.539", "bader_charge_e": 2.28}, {"element": "N", "height_ang": -0.33, "neighbours_ang": "2 B at 1.412, 1 B at 1.541", "bader_charge_e": -2.3}, {"element": "B", "height_ang": 0.33, "neighbours_ang": "2 N at 1.412, 1 N at 1.536", "bader_charge_e": 2.3}, {"element": "N", "height_ang": 1.86, "neighbours_ang": "4 B at 1.538", "bader_charge_e": -2.3}, {"element": "B", "height_ang": 2.39, "neighbours_ang": "3 N at 1.538, 1 N at 1.558", "bader_charge_e": 2.28}], "cell_ang": [[2.501, 0.0, 0.0], [1.251, 2.166, 0.0], [-0.625, -0.361, 23.061]], "atoms_ang": ["B 1.251 0.722 0.302", "N 1.251 0.722 1.860", "B 2.501 1.444 2.390", "N 2.501 1.444 3.949", "B 0.000 0.000 4.479", "N 0.000 0.000 6.038", "B 1.251 0.722 6.568", "N 1.251 0.722 8.126", "B 2.501 1.444 8.658", "N 2.501 1.444 10.199", "B 0.625 0.361 10.854", "N 0.625 0.361 12.390", "B 1.876 1.083 12.919", "N 1.876 1.083 14.478", "B 3.127 1.805 15.008", "N 3.127 1.805 16.567", "B 0.625 0.361 17.097", "N 0.625 0.361 18.655", "B 1.876 1.083 19.185", "N 1.876 1.083 20.744", "B 3.127 1.805 21.274", "N 3.127 1.805 22.833"]}}, "energy_at_the_straight_path's_end_mJ_per_m2": {"r2SCAN": 152, "HSE06": 154, "PBEsol": 121, "LDA": 132}, "perfect_crystal_r2SCAN": {"space_group": "F-43m (216)", "unstrained_cell_to_which_the_indices_refer": {"a_ang": 3.61, "b_ang": 3.61, "c_ang": 3.61, "alpha": 90.0, "beta": 90.0, "gamma": 90.0}, "bulk_modulus_at_fixed_shape_and_sites_GPa": 391, "unstrained_gap_eV": 5.0, "stress_xx_yy_zz_GPa_tension_positive": [-23.8, -23.8, 0.0], "atoms": [{"element": "B", "neighbours_ang": "3 N at 1.536, 1 N at 1.566", "bader_charge_e": 2.28}, {"element": "N", "neighbours_ang": "3 B at 1.536, 1 B at 1.566", "bader_charge_e": -2.28}]}, "run_times": ["r²SCAN relaxation of the perfect crystal, in the DFT code (2 atoms): 6 s on 8 vCPUs (AMD EPYC).", "a search of paths of slip on the learned potential PET-MAD (12 atoms): 20 s on 16 vCPUs (AMD EPYC).", "r²SCAN single points of the perfect crystal, in the DFT code (22 atoms): 49 s on 8 vCPUs (Intel Xeon).", "r²SCAN relaxations and single points along a slip, in the DFT code, 2 runs (22 atoms): 87 to 434 s each on 16 vCPUs (Intel Xeon).", "HSE06 single points on r²SCAN's structures, in the DFT code (22 atoms): 372 s on 16 vCPUs (Intel Xeon).", "PBEsol search for the perfect crystal's volume, in the DFT code (2 atoms): 4 s on 8 vCPUs (AMD EPYC).", "PBEsol single points on r²SCAN's structures, in the DFT code (22 atoms): 71 s on 16 vCPUs (Intel Xeon).", "LDA search for the perfect crystal's volume, in the DFT code (2 atoms): 3 s on 8 vCPUs (AMD EPYC).", "LDA single points on r²SCAN's structures, in the DFT code (22 atoms): 46 s on 16 vCPUs (Intel Xeon)."]}